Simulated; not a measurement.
{"material": "C2/m CuAl(001) on P4₃2₁2 Cu₂S(101)", "family": "metals on semiconductors and insulators", "design": {"substrate": "Cu2S", "film": "CuAl", "fit": 1}, "method": "One abrupt interface between two stoichiometric slabs in vacuum, at 0 K, with the film strained to the substrate. Each crystal was relaxed beforehand in r²SCAN+rVV10 in VASP. The learned potential PET-MAD ranked its faces and endings, and with D3 chose the arrangement, and but for a ferromagnet set the film's thinning and inner displacements and each slab's far face, which DFT holds as they are. r²SCAN+rVV10 in our DFT code (PAW, 480 eV, dipole correction) relaxed up to 6 Å on each side of the interface, and the same atoms of each slab alone, for up to three pairs of endings. The values are those of the pair with the highest work of separation less what its two cuts cost in the potential. Band edges are those of the unstrained bulk crystals in HSE06, plus any spin–orbit shift from r²SCAN in VASP, lined up by the atoms' potentials in each slab's middle, and followed to the interface along any field there.", "check_against_measurements": {"summary": "The barriers were compared with published measurements on 249 pairs, whatever face was measured and with a pair's two barriers related by its measured gap, and were 0.45 eV off for electrons and 0.53 for holes (root mean square), with the largest misses on wide gaps. Their differences between two substrates under one metal beat predicting none, though for electrons only narrowly without the gaps of over 5 eV, but those between two metals on one substrate didn't: they were 0.44 eV off against 0.38, though 70% of those measured at 0.2 eV or more had the right sign. The works were compared with those of 62 pairs, mostly from liquid drops on ceramics or glass and then raised by 28% (the median by which the solid metals' calculated surface energies exceed their liquids' measured surface tensions), and were 0.76 J/m² too high on average, most of all on nitrides, SiC and diamond, and their differences were worse than predicting none (1.04 against 0.54 J/m²). The dipole is unchecked. Where two metals' barriers were calculated to differ by 0.65 eV or more, the measured difference was typically a third of that, so a ranking of metals is the calculation's, and may not hold in real contacts. The 25 electron barriers that were calculated at 0.6 eV or less, with 1.5 eV or more for holes, were 0.5 eV too low on average. About a fifth of the library was added after this comparison: most of its magnets, ordered alloys and semimetals, every crystal of over 24 atoms, and those with Pr, Nd or a noble gas. Eleven electron barriers with those metals, seven of them Cr's, were then 0.77 eV off, or 0.43 without Cr on BN, which was 2.2 eV too low. Three more were stopped unfinished.", "properties": {"electron barrier": {"bar": "missed, with an error in a change of substrate of 0.63 eV, against a bar of 0.40 and 1.31 for predicting no change", "least_change_taken_as_resolved": "0.65 eV"}, "hole barrier": {"bar": "missed, with an error in a change of substrate of 0.80 eV, against a bar of 0.40 and 1.71 for predicting no change", "least_change_taken_as_resolved": "0.8 eV"}}, "failed": {"a barrier's change between two metals on one substrate": "an error of 0.44 eV, against a bar of 0.40 and 0.38 for predicting no change", "work of separation": "an error in a change of 1.04 J/m², against a bar of 0.45 and 0.54 for predicting no change"}}, "warnings": ["Nothing tests whether the two crystals would react, or whether this interface could be grown. Other faces, endings or oxygen contents can give very different values."], "caution": "Some of these results are doubtful; see the notes after them.", "substrate": {"formula": "Cu2S", "space_group": "P4_32_12", "lattice_lengths_A": [3.968, 3.968, 11.116], "face": "(101)", "cells_in_the_ending": 1, "outer_planes_before_relaxing": "Cu, S at 0.9 Å, Cu at 1.2 Å, Cu₂ at 1.6 Å", "hse06_gap_eV": 1.32, "spin_orbit_coupling_included": true, "bare_ionisation_energy_eV": 5.54, "bare_electron_affinity_eV": 4.22}, "film": {"formula": "CuAl", "space_group": "C2/m", "lattice_lengths_A": [11.932, 4.062, 6.834], "face": "(001)", "cells_in_the_ending": 1, "outer_planes_before_relaxing": "Cu₂, Al₂ at 1.4 Å, Al at 1.7 Å, Cu₂ at 3.0 Å", "bare_work_function_eV": 4.47}, "fit": "2 cells of CuAl(001) on 1 of Cu₂S(101), with [010] along [010], in 46.8 Å² and 132 atoms; the film is strained by −1.1% and −2.3% in the plane and +1.3% along its normal", "values": {"electron_barrier_eV": 0.59, "hole_barrier_eV": 0.73, "work_of_separation_J_per_m2": 1.86, "shortest_distance_across_A": 2.29, "interface_dipole_eV": -0.34}, "standard_errors": {"work_of_separation_J_per_m2": 0.05, "electron_barrier_eV": 0.01, "hole_barrier_eV": 0.01, "interface_dipole_eV": 0.16, "shortest_distance_across_A": 0.03}, "definitions": {"electron_barrier_eV": "The substrate's conduction edge less the Fermi level.", "hole_barrier_eV": "The Fermi level less the substrate's valence edge.", "work_of_separation_J_per_m2": "The energy to part the interface into two relaxed slabs, with the film still strained.", "shortest_distance_across_A": "The shortest distance between an atom of the substrate and one of the film.", "interface_dipole_eV": "How far joining raises the film's levels against the substrate's, from where a common vacuum level puts them.", "standard_errors": "Rough allowances for tied endings, a field in a slab or charge in r²SCAN's bands. They aren't statistical, and leave out the method's own error."}, "search": ["the learned potential PET-MAD, with D3's dispersion, relaxed 48 placings of 3 pairs of endings, and has a work of separation of 2.12 J/m² for this one", "Cu₂S ends, before relaxing and in one cell of its face, in Cu, S at 0.9 Å, Cu at 1.2 Å, Cu₂ at 1.6 Å", "CuAl ends, before relaxing and in one cell of its face, in Cu₂, Al₂ at 1.4 Å, Al at 1.7 Å, Cu₂ at 3.0 Å"], "other_endings": ["in the same DFT with CuAl ending in Cu₂, CuAl₂ at 1.3 Å, Cu₂ at 2.7 Å, which ranks 0.01 J/m² behind: electron barrier 0.60 eV, hole barrier 0.72 eV, dipole −0.01 eV and work of separation 1.96 J/m²", "in the same DFT with CuAl ending in CuAl₂, Cu₂ at 1.3 Å, Al₂ at 2.7 Å, which ranks 0.21 J/m² behind: electron barrier 0.72 eV, hole barrier 0.60 eV, dipole −1.01 eV and work of separation 1.65 J/m²", "another pair of endings ties with the first, in this ranking or in the potential's alone, so its values could have come first"], "bonding": "shortest distance across 2.29 Å (Cu–S, the film's atom first); contacts within 1.17 times their covalent radii and 0.7 Å of both atoms' shortest: Cu–S 6.4 per nm² at 2.29–2.67 Å, Cu–Cu 29.9 per nm² at 2.45–3.08 Å, Al–Cu 19.2 per nm² at 2.47–2.77 Å", "structure": {"cell_A": [[3.968, 0.0, 0.0], [0.0, 11.803, 0.0], [0.0, 0.0, 51.2]], "symbols": "Cu S Cu Cu Cu S S Cu Cu Cu S Cu Cu S Cu Cu Cu S S Cu Cu Cu S Cu Cu S Cu Cu Cu S S Cu Cu Cu S Cu Cu S Cu Cu Cu S S Cu Cu Cu S Cu Cu S Cu Cu Cu S S Cu Cu Cu S Cu Cu S Cu Cu Cu S S Cu Cu Cu S Cu Al Cu Al Cu Cu Al Al Al Cu Cu Al Cu Al Cu Cu Al Al Al Cu Cu Al Cu Al Cu Cu Al Al Al Cu Cu Al Cu Al Cu Cu Al Al Al Cu Cu Al Cu Al Cu Cu Al Al Al Cu Cu Al Cu Al Cu Cu Al Al Al Cu Cu", "substrate_atoms": 72, "positions_from_the_learned_potential_A": [[0.33, 9.28, 6.94], [2.31, 8.39, 6.56], [2.37, 1.16, 7.86], [2.31, 10.47, 7.73], [3.38, 7.19, 8.0], [0.28, 11.8, 7.54], [1.91, 3.26, 8.33], [3.88, 4.15, 8.82], [1.49, 8.33, 9.09], [0.45, 1.54, 9.39], [0.52, 6.28, 9.6], [0.3, 10.56, 9.48], [2.54, 5.67, 10.45], [2.29, 9.86, 10.55], [2.27, 3.01, 10.55], [3.64, 8.0, 10.95], [1.63, 0.18, 11.25], [3.65, 1.33, 11.49], [1.97, 4.51, 12.32], [0.01, 5.6, 12.63], [1.33, 9.55, 12.63], [0.65, 2.77, 12.95], [0.01, 7.8, 13.25], [3.96, 11.73, 13.27], [1.98, 7.15, 14.19], [1.99, 11.09, 14.21], [2.64, 4.32, 14.51], [3.32, 9.34, 14.83], [1.99, 1.48, 14.83], [3.96, 2.57, 15.14], [1.97, 5.85, 16.06], [1.33, 10.88, 16.37], [0.01, 6.94, 16.37], [0.65, 4.1, 16.69], [0.01, 9.13, 16.99], [3.96, 1.27, 17.01], [1.98, 8.49, 17.92], [1.99, 0.62, 17.94], [2.64, 5.65, 18.25], [1.99, 2.81, 18.56], [3.32, 10.67, 18.56], [3.96, 3.9, 18.88], [1.97, 7.18, 19.79], [0.01, 8.27, 20.11], [1.33, 0.41, 20.11], [0.65, 5.43, 20.42], [0.01, 10.47, 20.73], [3.96, 2.6, 20.75], [1.98, 9.82, 21.66], [1.99, 1.95, 21.68], [2.64, 6.99, 21.99], [1.99, 4.15, 22.3], [3.32, 0.2, 22.3], [3.96, 5.24, 22.62], [1.73, 8.36, 23.5], [3.7, 9.47, 23.64], [1.72, 1.85, 23.97], [0.52, 6.62, 24.56], [0.38, 11.72, 24.23], [0.54, 4.07, 24.54], [2.37, 11.15, 25.11], [2.51, 3.48, 25.39], [2.57, 8.03, 25.58], [3.66, 1.55, 25.62], [1.76, 5.4, 26.67], [3.81, 6.59, 26.78], [2.0, 9.8, 26.91], [2.92, 3.26, 27.64], [0.0, 10.95, 26.97], [0.89, 7.27, 28.82], [0.7, 1.36, 27.67], [2.84, 1.24, 29.09], [0.9, 5.84, 44.64], [2.89, 7.25, 44.63], [2.89, 2.74, 44.52], [2.89, 5.08, 43.45], [0.9, 3.53, 43.39], [2.89, 7.34, 42.11], [0.91, 5.36, 41.86], [2.89, 3.4, 41.61], [0.9, 7.21, 40.38], [2.89, 5.62, 40.34], [0.91, 2.02, 39.07], [2.89, 3.45, 39.05], [0.91, 4.87, 39.03], [0.91, 7.16, 37.77], [2.89, 5.57, 37.68], [2.89, 3.48, 36.45], [2.89, 7.42, 36.21], [0.91, 5.45, 35.97], [0.91, 3.36, 34.73], [2.89, 1.77, 34.65], [2.89, 4.06, 33.38], [0.91, 5.49, 33.37], [2.89, 6.89, 33.36], [0.92, 3.39, 32.03], [2.9, 1.76, 32.05], [0.91, 5.54, 30.75], [2.9, 3.53, 30.38], [2.88, 7.46, 30.37], [2.91, 5.49, 28.95], [0.95, 3.86, 28.95], [2.89, 11.74, 44.64], [0.9, 1.35, 44.63], [0.9, 8.65, 44.52], [0.91, 10.98, 43.45], [2.89, 9.43, 43.39], [0.91, 1.44, 42.11], [2.89, 11.26, 41.86], [0.91, 9.3, 41.61], [2.89, 1.31, 40.38], [0.91, 11.52, 40.34], [2.89, 7.92, 39.07], [0.91, 9.35, 39.05], [2.89, 10.77, 39.03], [2.89, 1.26, 37.77], [0.91, 11.47, 37.68], [0.9, 9.38, 36.45], [0.91, 1.52, 36.21], [2.89, 11.35, 35.97], [2.89, 9.27, 34.73], [0.91, 7.68, 34.65], [0.9, 9.97, 33.38], [2.89, 11.4, 33.38], [0.91, 1.03, 33.38], [2.88, 9.18, 32.12], [0.9, 7.62, 32.09], [2.89, 11.31, 30.87], [0.9, 9.33, 30.42], [0.9, 1.53, 30.56], [0.91, 11.36, 29.21], [2.91, 9.6, 28.97]], "relaxed_positions_A": [[0.33, 9.28, 6.94], [2.31, 8.39, 6.56], [2.37, 1.16, 7.86], [2.31, 10.47, 7.73], [3.38, 7.19, 8.0], [0.28, 11.8, 7.54], [1.91, 3.26, 8.33], [3.88, 4.15, 8.82], [1.49, 8.33, 9.09], [0.45, 1.54, 9.39], [0.52, 6.28, 9.6], [0.3, 10.56, 9.48], [2.54, 5.67, 10.45], [2.29, 9.86, 10.55], [2.27, 3.01, 10.55], [3.64, 8.0, 10.95], [1.63, 0.18, 11.25], [3.65, 1.33, 11.49], [1.97, 4.51, 12.32], [0.01, 5.6, 12.63], [1.33, 9.55, 12.63], [0.65, 2.77, 12.95], [0.01, 7.8, 13.25], [3.96, 11.73, 13.27], [1.98, 7.15, 14.19], [1.99, 11.09, 14.21], [2.64, 4.32, 14.51], [3.32, 9.34, 14.83], [1.99, 1.48, 14.83], [3.96, 2.57, 15.14], [1.97, 5.85, 16.06], [1.33, 10.88, 16.37], [0.01, 6.94, 16.37], [0.65, 4.1, 16.69], [0.01, 9.13, 16.99], [3.96, 1.27, 17.01], [1.98, 8.49, 17.92], [1.99, 0.62, 17.94], [2.64, 5.65, 18.25], [1.99, 2.81, 18.56], [3.32, 10.67, 18.56], [3.96, 3.9, 18.88], [1.97, 7.18, 19.79], [0.01, 8.27, 20.11], [1.33, 0.41, 20.11], [0.65, 5.43, 20.42], [0.01, 10.47, 20.73], [3.96, 2.6, 20.75], [1.98, 9.82, 21.66], [1.99, 1.95, 21.68], [2.64, 6.99, 21.99], [1.99, 4.15, 22.3], [3.32, 0.2, 22.3], [3.96, 5.24, 22.62], [1.74, 8.36, 23.5], [3.72, 9.47, 23.62], [1.76, 1.87, 23.96], [0.52, 6.63, 24.55], [0.45, 11.72, 24.2], [0.59, 4.1, 24.55], [2.45, 11.14, 25.1], [2.55, 3.49, 25.41], [2.6, 8.03, 25.56], [3.7, 1.55, 25.58], [1.77, 5.36, 26.7], [3.85, 6.6, 26.76], [2.02, 9.78, 26.89], [2.88, 3.25, 27.68], [0.02, 10.87, 27.03], [0.81, 7.35, 28.82], [0.67, 1.29, 27.66], [2.8, 1.24, 29.11], [0.86, 5.83, 44.77], [2.84, 7.24, 44.76], [2.85, 2.73, 44.65], [2.85, 5.06, 43.58], [0.86, 3.51, 43.51], [2.85, 7.32, 42.24], [0.87, 5.34, 41.99], [2.85, 3.38, 41.74], [0.86, 7.2, 40.51], [2.85, 5.61, 40.46], [0.86, 2.01, 39.2], [2.85, 3.43, 39.18], [0.86, 4.86, 39.16], [0.86, 7.14, 37.9], [2.85, 5.55, 37.81], [2.85, 3.47, 36.57], [2.85, 7.4, 36.34], [0.86, 5.43, 36.1], [0.86, 3.35, 34.86], [2.85, 1.76, 34.77], [2.85, 4.01, 33.48], [0.86, 5.47, 33.49], [2.84, 6.89, 33.47], [0.88, 3.42, 32.09], [2.86, 1.75, 32.14], [0.86, 5.57, 30.78], [2.86, 3.54, 30.43], [2.82, 7.45, 30.45], [2.86, 5.5, 28.98], [0.9, 3.88, 28.99], [2.85, 11.73, 44.77], [0.86, 1.34, 44.76], [0.86, 8.63, 44.65], [0.86, 10.96, 43.58], [2.85, 9.42, 43.51], [0.86, 1.42, 42.24], [2.85, 11.24, 41.99], [0.86, 9.28, 41.74], [2.85, 1.3, 40.51], [0.86, 11.51, 40.46], [2.85, 7.91, 39.2], [0.86, 9.33, 39.18], [2.85, 10.76, 39.16], [2.85, 1.24, 37.9], [0.86, 11.45, 37.81], [0.86, 9.37, 36.57], [0.86, 1.5, 36.34], [2.85, 11.34, 36.1], [2.85, 9.25, 34.86], [0.86, 7.66, 34.77], [0.86, 9.95, 33.49], [2.85, 11.39, 33.47], [0.87, 1.06, 33.45], [2.83, 9.18, 32.22], [0.85, 7.6, 32.2], [2.83, 11.31, 30.92], [0.83, 9.31, 30.51], [0.87, 1.54, 30.62], [0.84, 11.34, 29.3], [2.82, 9.53, 29.02]], "largest_force_eV_per_A": 0.019}, "notes_on_the_results": {"known_limit": "The crystals have begun to react or mix, which the values include, where atoms have lost at least half of their shortest bonds to their own crystal and are bonded to the other: 1 Cu of Cu₂S (from S to Al). Against measurements of liquid metals on crystals with a gap, this method's works of separation did worse than predicting no change. They are those of ideal, clean faces, and can be many times the measured ones, above all on diamond, SiC and nitrides. Where a line on other endings gives only their values, their warnings weren't printed. Such an ending may have a field, charge in its bands, next to no gap or rearranged atoms, as about half of those in a test of junctions did.", "warnings": ["The interface has rearranged, moving an atom of Cu in Cu₂S by 1.6 Å. The work includes that, and another search could end elsewhere."]}, "run_times": ["structure search with the learned potential PET-MAD and D3 (132 atoms): 415 s on 16 vCPUs (AMD EPYC).", "r²SCAN+rVV10 potentials and edges of a bulk crystal in our DFT code (12 atoms): 11 s on 16 vCPUs (Intel Xeon).", "HSE06 band edges of a bulk crystal in our DFT code (12 atoms): 13 s on 16 vCPUs (AMD EPYC).", "r²SCAN+rVV10 relaxation of a slab in our DFT code, 7 runs (60 to 132 atoms): 60 to 990 s each on 16 vCPUs (AMD EPYC, Intel Xeon).", "r²SCAN+rVV10 single point of a slab in our DFT code, 7 runs (60 to 132 atoms): 59 to 1,007 s each on 16 vCPUs (AMD EPYC, Intel Xeon)."]}